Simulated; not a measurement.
{"series": "Selective deposition: Hf(NMe₂)₄ [tetrakis(dimethylamido)hafnium] on a layer of imidazole on each surface", "what_changes": "the surface", "about": "These values are gathered from the members' own records, and the series may have further members that aren't given here. A pair of members is compared in the methods that have both. The methods disagree on it if two put it in opposite orders, each by more than any stated margin, and it's otherwise too close to tell if one is within that margin. Signs are counted likewise. A percentage is null where the mean size is within the margin. Agreement between methods doesn't show that they're right.", "quantities": [{"quantity": "the whole precursor's adsorption energy on the full layer, in eV", "methods_and_checks": ["Plane-wave PAW DFT on slabs in the DFT code. Learned potentials proposed the structures, r²SCAN+rVV10 converged them, and any other method is a single point on those. Energies have no zero-point terms. Each member has the fastest of its searched reactions, by transition-state theory at 250 °C and 10 Pa, so the sort can change along the series. A product can fall back until its by-product leaves, or until a further step uses it up, which is assumed to take a second. An H atom that splits off an arriving molecule on a metal is assumed not to return. The layer is one packing in a small periodic cell, on an ideal slab, and a missing molecule repeats in every cell. A real layer has a range of gaps, and boundaries and dirt, and can spread aside to make room. A co-reactant can also change it, as by hydrolysing a silane's remaining ligands. So these numbers don't say whether a real film grows. No barrier in a layer has been checked against a measurement. Forty cases on layers were searched again, from another seed and with twice the effort. In r²SCAN+rVV10, 76 bound states moved by 0.06 eV on average (5% of the binding), and three were lower by 0.2 to 0.9 eV. 126 reactions' tops moved by 0.15 eV (13% of their mean distance from the gas's level): 12 were lower by 0.2 to 1.3 eV, and 14 higher by 0.2 to 1.0. So the fastest rate at 250 °C moved over a hundredfold on 17 of 75 faces. Both searches share their potentials and their rules for sites, and can miss the same path. These are calculated steps on ideal slabs, and no forecast of whether or where a film grows, even where the methods agree. A rule that we built on such steps called 22 of 50 published cases of selective deposition rightly (44%), where always saying “no selectivity” gets 25."], "members": [{"member": "amorphous HfO₂ with 6.7 OH per nm²", "r²SCAN+rVV10": -1.43, "rev-vdW-DF2": -1.19, "optB88-vdW": -1.63, "HSE06-D3(BJ)": -1.5, "ωB97M-V": -1.59}, {"member": "bare Ru(0001)", "r²SCAN+rVV10": -0.89, "rev-vdW-DF2": -0.81, "optB88-vdW": -1.29}, {"member": "bare W(110)", "r²SCAN+rVV10": -0.75, "rev-vdW-DF2": -0.59, "optB88-vdW": -0.86}], "agreement": {"margin": 0.1, "all methods": {"on_each_member's_sign": {"agree": 3, "disagree": 0}, "on_each_pair's_order": {"agree": 3, "disagree": 0}}, "rev-vdW-DF2 against r²SCAN+rVV10": {"on_each_member's_sign": {"agree": 3, "disagree": 0}, "on_each_pair's_order": {"agree": 3, "disagree": 0}, "mean_difference": 0.16, "mean_absolute_difference_as_percent_of_the_mean_size": 15.6, "mean_absolute_difference_in_changes_between_members_as_percent_of_their_mean_size": 23.5}, "optB88-vdW against r²SCAN+rVV10": {"on_each_member's_sign": {"agree": 3, "disagree": 0}, "on_each_pair's_order": {"agree": 3, "disagree": 0}, "mean_difference": -0.237, "mean_absolute_difference_as_percent_of_the_mean_size": 23.1, "mean_absolute_difference_in_changes_between_members_as_percent_of_their_mean_size": 42.6}}}, {"quantity": "the energy of the fastest reaction's top on the full layer, from the reactants, in eV", "methods_and_checks": ["Plane-wave PAW DFT on slabs in the DFT code. Learned potentials proposed the structures, r²SCAN+rVV10 converged them, and any other method is a single point on those. Energies have no zero-point terms. Each member has the fastest of its searched reactions, by transition-state theory at 250 °C and 10 Pa, so the sort can change along the series. A product can fall back until its by-product leaves, or until a further step uses it up, which is assumed to take a second. An H atom that splits off an arriving molecule on a metal is assumed not to return. The layer is one packing in a small periodic cell, on an ideal slab, and a missing molecule repeats in every cell. A real layer has a range of gaps, and boundaries and dirt, and can spread aside to make room. A co-reactant can also change it, as by hydrolysing a silane's remaining ligands. So these numbers don't say whether a real film grows. No barrier in a layer has been checked against a measurement. Forty cases on layers were searched again, from another seed and with twice the effort. In r²SCAN+rVV10, 76 bound states moved by 0.06 eV on average (5% of the binding), and three were lower by 0.2 to 0.9 eV. 126 reactions' tops moved by 0.15 eV (13% of their mean distance from the gas's level): 12 were lower by 0.2 to 1.3 eV, and 14 higher by 0.2 to 1.0. So the fastest rate at 250 °C moved over a hundredfold on 17 of 75 faces. Both searches share their potentials and their rules for sites, and can miss the same path. These are calculated steps on ideal slabs, and no forecast of whether or where a film grows, even where the methods agree. A rule that we built on such steps called 22 of 50 published cases of selective deposition rightly (44%), where always saying “no selectivity” gets 25."], "members": [{"member": "amorphous HfO₂ with 6.7 OH per nm²", "note": "O–H* + Hf(NMe₂)₄ → O–Hf(NMe₂)₃* + HNMe₂.", "r²SCAN+rVV10": -1.22, "rev-vdW-DF2": -1.01, "optB88-vdW": -1.48, "HSE06-D3(BJ)": -1.33, "ωB97M-V": -1.34}, {"member": "bare Ru(0001)", "note": "Hf(NMe₂)₄ → C₈H₂₃HfN₄* + H*, by C–H scission. Somewhere on its path inhibitors have moved across the face, with no barrier calculated for that.", "r²SCAN+rVV10": -0.4, "rev-vdW-DF2": -0.26, "optB88-vdW": -0.72}, {"member": "bare W(110)", "note": "[C₃H₂N₂]H* + Hf(NMe₂)₄ → [C₃H₂N₂]Hf(NMe₂)₃* + HNMe₂, where the inhibitor's group is in square brackets.", "r²SCAN+rVV10": 0.6, "rev-vdW-DF2": 0.88, "optB88-vdW": 0.53}], "agreement": {"margin": 0.1, "all methods": {"on_each_member's_sign": {"agree": 3, "disagree": 0}, "on_each_pair's_order": {"agree": 3, "disagree": 0}}, "rev-vdW-DF2 against r²SCAN+rVV10": {"on_each_member's_sign": {"agree": 3, "disagree": 0}, "on_each_pair's_order": {"agree": 3, "disagree": 0}, "mean_difference": 0.21, "mean_absolute_difference_as_percent_of_the_mean_size": 28.4, "mean_absolute_difference_in_changes_between_members_as_percent_of_their_mean_size": 7.7}, "optB88-vdW against r²SCAN+rVV10": {"on_each_member's_sign": {"agree": 3, "disagree": 0}, "on_each_pair's_order": {"agree": 3, "disagree": 0}, "mean_difference": -0.217, "mean_absolute_difference_as_percent_of_the_mean_size": 29.3, "mean_absolute_difference_in_changes_between_members_as_percent_of_their_mean_size": 13.7}}}, {"quantity": "the whole precursor's adsorption energy on the layer with one molecule missing, in eV", "methods_and_checks": ["Plane-wave PAW DFT on slabs in the DFT code. Learned potentials proposed the structures, r²SCAN+rVV10 converged them, and any other method is a single point on those. Energies have no zero-point terms. Each member has the fastest of its searched reactions, by transition-state theory at 250 °C and 10 Pa, so the sort can change along the series. A product can fall back until its by-product leaves, or until a further step uses it up, which is assumed to take a second. An H atom that splits off an arriving molecule on a metal is assumed not to return. The layer is one packing in a small periodic cell, on an ideal slab, and a missing molecule repeats in every cell. A real layer has a range of gaps, and boundaries and dirt, and can spread aside to make room. A co-reactant can also change it, as by hydrolysing a silane's remaining ligands. So these numbers don't say whether a real film grows. No barrier in a layer has been checked against a measurement. Forty cases on layers were searched again, from another seed and with twice the effort. In r²SCAN+rVV10, 76 bound states moved by 0.06 eV on average (5% of the binding), and three were lower by 0.2 to 0.9 eV. 126 reactions' tops moved by 0.15 eV (13% of their mean distance from the gas's level): 12 were lower by 0.2 to 1.3 eV, and 14 higher by 0.2 to 1.0. So the fastest rate at 250 °C moved over a hundredfold on 17 of 75 faces. Both searches share their potentials and their rules for sites, and can miss the same path. These are calculated steps on ideal slabs, and no forecast of whether or where a film grows, even where the methods agree. A rule that we built on such steps called 22 of 50 published cases of selective deposition rightly (44%), where always saying “no selectivity” gets 25."], "members": [{"member": "amorphous HfO₂ with 6.7 OH per nm²", "note": "The full layer's own pose binds less well without the missing molecule.", "r²SCAN+rVV10": -1.27, "rev-vdW-DF2": -1.06, "optB88-vdW": -1.53, "HSE06-D3(BJ)": -1.48, "ωB97M-V": -1.42}, {"member": "bare Ru(0001)", "r²SCAN+rVV10": -1.63, "rev-vdW-DF2": -1.31, "optB88-vdW": -1.6}, {"member": "bare W(110)", "r²SCAN+rVV10": -1.2, "rev-vdW-DF2": -1.02, "optB88-vdW": -1.28}], "agreement": {"margin": 0.1, "all methods": {"on_each_member's_sign": {"agree": 3, "disagree": 0}, "on_each_pair's_order": {"agree": 1, "disagree": 0, "too_close_to_tell": 2}}, "rev-vdW-DF2 against r²SCAN+rVV10": {"on_each_member's_sign": {"agree": 3, "disagree": 0}, "on_each_pair's_order": {"agree": 2, "disagree": 0, "too_close_to_tell": 1}, "mean_difference": 0.237, "mean_absolute_difference_as_percent_of_the_mean_size": 17.3, "mean_absolute_difference_in_changes_between_members_as_percent_of_their_mean_size": 32.6}, "optB88-vdW against r²SCAN+rVV10": {"on_each_member's_sign": {"agree": 3, "disagree": 0}, "on_each_pair's_order": {"agree": 1, "disagree": 0, "too_close_to_tell": 2}, "mean_difference": -0.103, "mean_absolute_difference_as_percent_of_the_mean_size": 9.0, "mean_absolute_difference_in_changes_between_members_as_percent_of_their_mean_size": 67.4}}}, {"quantity": "the energy of the fastest reaction's top on the layer with one molecule missing, from the reactants, in eV", "methods_and_checks": ["Plane-wave PAW DFT on slabs in the DFT code. Learned potentials proposed the structures, r²SCAN+rVV10 converged them, and any other method is a single point on those. Energies have no zero-point terms. Each member has the fastest of its searched reactions, by transition-state theory at 250 °C and 10 Pa, so the sort can change along the series. A product can fall back until its by-product leaves, or until a further step uses it up, which is assumed to take a second. An H atom that splits off an arriving molecule on a metal is assumed not to return. The layer is one packing in a small periodic cell, on an ideal slab, and a missing molecule repeats in every cell. A real layer has a range of gaps, and boundaries and dirt, and can spread aside to make room. A co-reactant can also change it, as by hydrolysing a silane's remaining ligands. So these numbers don't say whether a real film grows. No barrier in a layer has been checked against a measurement. Forty cases on layers were searched again, from another seed and with twice the effort. In r²SCAN+rVV10, 76 bound states moved by 0.06 eV on average (5% of the binding), and three were lower by 0.2 to 0.9 eV. 126 reactions' tops moved by 0.15 eV (13% of their mean distance from the gas's level): 12 were lower by 0.2 to 1.3 eV, and 14 higher by 0.2 to 1.0. So the fastest rate at 250 °C moved over a hundredfold on 17 of 75 faces. Both searches share their potentials and their rules for sites, and can miss the same path. These are calculated steps on ideal slabs, and no forecast of whether or where a film grows, even where the methods agree. A rule that we built on such steps called 22 of 50 published cases of selective deposition rightly (44%), where always saying “no selectivity” gets 25."], "members": [{"member": "amorphous HfO₂ with 6.7 OH per nm²", "note": "[C₃H₃N₂]H* + Hf(NMe₂)₄ → [C₃H₃N₂]Hf(NMe₂)₃* + HNMe₂, where the inhibitor's group is in square brackets. Somewhere on its path other bonds changed too, or an inhibitor was pushed up.", "r²SCAN+rVV10": -1.2, "rev-vdW-DF2": -1.07, "optB88-vdW": -1.36, "HSE06-D3(BJ)": -1.19, "ωB97M-V": -1.18}, {"member": "bare Ru(0001)", "note": "Hf(NMe₂)₄ → C₈H₂₃HfN₄* + H*, by C–H scission.", "r²SCAN+rVV10": -1.45, "rev-vdW-DF2": -1.19, "optB88-vdW": -1.52}, {"member": "bare W(110)", "note": "[C₃H₂N₂]H* + Hf(NMe₂)₄ → [C₃H₂N₂]Hf(NMe₂)₃* + HNMe₂, where the inhibitor's group is in square brackets.", "r²SCAN+rVV10": 0.1, "rev-vdW-DF2": 0.41, "optB88-vdW": 0.11}], "agreement": {"margin": 0.1, "all methods": {"on_each_member's_sign": {"agree": 2, "disagree": 0, "too_close_to_tell": 1}, "on_each_pair's_order": {"agree": 3, "disagree": 0}}, "rev-vdW-DF2 against r²SCAN+rVV10": {"on_each_member's_sign": {"agree": 2, "disagree": 0, "too_close_to_tell": 1}, "on_each_pair's_order": {"agree": 3, "disagree": 0}, "mean_difference": 0.233, "mean_absolute_difference_as_percent_of_the_mean_size": 25.5, "mean_absolute_difference_in_changes_between_members_as_percent_of_their_mean_size": 11.6}, "optB88-vdW against r²SCAN+rVV10": {"on_each_member's_sign": {"agree": 2, "disagree": 0, "too_close_to_tell": 1}, "on_each_pair's_order": {"agree": 3, "disagree": 0}, "mean_difference": -0.0733, "mean_absolute_difference_as_percent_of_the_mean_size": 8.7, "mean_absolute_difference_in_changes_between_members_as_percent_of_their_mean_size": 11.0}}}]}